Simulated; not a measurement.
{"formula": "FrPN2", "space_group": "C2/c", "property": "relaxed structure and formation energy", "method": {"name": "r²SCAN", "program": "dft", "known_error": "On compounds other than oxides and halides in our tests, it missed measured formation enthalpies by 0.06 eV per atom and volumes by 1.6% on average."}, "notes": ["A learned potential took the relaxation's first steps, and DFT finished it. No distortion of lower symmetry was looked for, except any that an order of spins or orbitals brings, so the crystal may be unstable against one.", "The values with spin–orbit coupling rest on a further run, with no atom moved. All the others leave it out.", "The hull is built from a list of measured and predicted phases of these elements, in the same method. Most of those were relaxed by a learned potential and then loosely by DFT, which in a few left the potential's cell as it was.", "Our list of phases has no other structure of this formula, so none was compared.", "Nearly all the compounds of Fr from which the hull is built are copies of like elements' compounds, so a missing competing phase is likelier than usual.", "Francium has no stable isotope, so this crystal is radioactive.", "The gap in r²SCAN is typically 20 to 30% too narrow, by our tests."], "values": {"formation_energy_eV_per_atom": -0.64, "energy_above_hull_meV_per_atom": 0, "band_gap_eV": 3.4, "gap_is_direct": true, "least_direct_gap_eV": 3.4, "density_g_per_cm3": 5.63, "volume_Å3_per_atom": 20.8, "magnetic_order": "none", "formation_energy_with_spin_orbit_eV_per_atom": -0.641, "band_gap_with_spin_orbit_eV": 3.41, "least_direct_gap_with_spin_orbit_eV": 3.41, "dimensions_of_bonding": 3, "is_polar": false, "nearest_neighbours_Å": {"P–N": 1.66, "Fr–N": 3.36}, "neighbours": {"Fr": "8 N at 3.36 to 3.52 Å [2 more N at 4.17 Å]", "P": "4 N (2 at 1.66 and 2 at 1.67 Å)", "N": "2 P at 1.66 and 1.67 Å (86° apart) and 4 Fr at 3.36 to 3.52 Å"}, "shortest_distances_of_other_pairs_Å": {"Fr–P": 3.81}, "lowest_mixture_of_other_formulas": [{"formula": "Fr3P6N11", "space_group": "P4_132", "share_of_atoms": 0.833, "formation_energy_eV_per_atom": -0.732, "structure_is_by_analogy": true}, {"formula": "Fr", "share_of_atoms": 0.104}, {"formula": "FrN2", "space_group": "Cmcm", "share_of_atoms": 0.062, "formation_energy_eV_per_atom": -0.155, "structure_is_by_analogy": true}], "energy_above_that_mixture_meV_per_atom": -20}, "structure": {"cell": {"a": 6.76, "b": 11.426, "c": 4.549, "beta": 108.72}, "sites": [["Fr", "4e", 0, 0.1557, 0.25], ["P", "4e", 0, 0.5009, 0.25], ["N", "8f", 0.1357, 0.4255, 0.0661]], "relaxed_in": "r²SCAN", "before_relaxation": {"source": "a guess, made by putting other elements into another crystal's structure, with its cell estimated from like compounds, by learned potentials and a fit to DFT's volumes", "space_group": "C2/c", "cell": {"a": 6.727, "b": 11.356, "c": 4.6, "beta": 108.84}, "sites": [["Fr", "4e", 0, 0.1549, 0.25], ["P", "4e", 0, 0.5011, 0.25], ["N", "8f", 0.1379, 0.4239, 0.0669]]}}, "notes_on_the_results": {"notes": ["Through its 4 N, P shares edges with 2 P. That count leaves out Fr.", "The formation energy is relative to bcc Fr (a calculated form, as the solid has never been made), black P (measured enthalpies usually start from red P or else from white P, which lies higher) and N₂ molecules.", "The relaxed crystal is itself among the listed phases, one built by analogy with a form of CsPN₂.", "No moments survive from a start with parallel spins.", "The band gap is direct, at Γ. The valence bands are as high at the zone-boundary point k = (0, 1, 0), to within 0.01 eV. Here k is in the reciprocal axes of the conventional cell."]}, "run_times": {"relaxation_and_ground_state": ["The learned potential PET-MAD, first guess at the structure, which DFT may not use (8 atoms): 13 s on 4 vCPUs (AMD EPYC).", "r²SCAN single point, 3 runs (8 atoms): from 10 s (45 k-points) to 39 s (60 k-points, spin-polarised) on 4 vCPUs (Intel Xeon), summing to 66 s.", "r²SCAN relaxation (8 atoms, 60 k-points, 7 steps): 60 s on 4 vCPUs (Intel Xeon).", "r²SCAN single point with band energies, 2 runs (8 atoms, 60 k-points): 11 s (bands at 14 k-points) and 19 s (bands at 130 k-points) on 4 vCPUs (Intel Xeon).", "r²SCAN+SOC single point with band energies (8 atoms, 45 k-points, bands at 13 k-points): 28 s on 16 vCPUs (Intel Xeon).", "Together these used 19 vCPU-minutes."]}}